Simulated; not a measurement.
{"material": "Pm-3m LaSn₃(100) on Pnma GeS(001)", "family": "metals on semiconductors and insulators", "design": {"substrate": "GeS", "film": "LaSn3", "fit": 1}, "method": "One abrupt interface between two stoichiometric slabs in vacuum, at 0 K, with the film strained to the substrate. Indices are on the axes of each space group's standard setting. Each crystal was relaxed beforehand in r²SCAN+rVV10 in VASP. The learned potential PET-MAD ranked its faces and endings, and with D3 chose the arrangement, and but for magnetic metals and some other magnets set the film's thinning and inner displacements and each slab's far face, which DFT holds as they are. r²SCAN+rVV10 in our DFT code (PAW, 480 eV, dipole correction) relaxed up to 6 Å on each side of the interface, and the same atoms of each slab alone, for up to three pairs of endings. The values are those of the pair with the highest work of separation less the cost of its two cuts, which is the potential's less what the bare slabs gain in DFT. Band edges are those of the unstrained bulk crystals in HSE06, plus any spin–orbit shift from r²SCAN in VASP, lined up by the atoms' potentials in each slab's middle, and followed to the interface along any field there.", "check_against_measurements": {"summary": "The barriers were compared with published measurements on 249 pairs, whatever face was measured and with a pair's two barriers related by its measured gap, and were 0.45 eV off for electrons and 0.53 for holes (root mean square), with the largest misses on wide gaps. Their differences between two substrates under one metal beat predicting none, though for electrons only narrowly without the gaps of over 5 eV, but those between two metals on one substrate didn't: they were 0.44 eV off against 0.38, though 70% of those measured at 0.2 eV or more had the right sign. The works were compared with those of 62 pairs, mostly from liquid drops on ceramics or glass and then raised by 28% (the median by which the solid metals' calculated surface energies exceed their liquids' measured surface tensions), and were 0.76 J/m² too high on average, most of all on nitrides, SiC and diamond, and their differences were worse than predicting none (1.04 against 0.54 J/m²). The dipole is unchecked. Where two metals' barriers were calculated to differ by 0.65 eV or more, the measured difference was typically a third of that, so a ranking of metals is the calculation's, and may not hold in real contacts. The 25 electron barriers that were calculated at 0.6 eV or less, with 1.5 eV or more for holes, were 0.5 eV too low on average. About a fifth of the library was added after this comparison: most of its magnets, ordered alloys and semimetals, every crystal of over 24 atoms, and those with Pr, Nd or a noble gas. Eleven electron barriers with those metals, seven of them Cr's, were then 0.77 eV off, or 0.43 without Cr on BN, which was 2.2 eV too low. Three more were stopped unfinished.", "properties": {"electron barrier": {"bar": "missed, with an error in a change of substrate of 0.63 eV, against a bar of 0.40 and 1.31 for predicting no change", "least_change_taken_as_resolved": "0.65 eV"}, "hole barrier": {"bar": "missed, with an error in a change of substrate of 0.80 eV, against a bar of 0.40 and 1.71 for predicting no change", "least_change_taken_as_resolved": "0.8 eV"}}, "failed": {"a barrier's change between two metals on one substrate": "an error of 0.44 eV, against a bar of 0.40 and 0.38 for predicting no change", "work of separation": "an error in a change of 1.04 J/m², against a bar of 0.45 and 0.54 for predicting no change"}}, "known_limit": "Against measurements of liquid metals on crystals with a gap, this method's works of separation did worse than predicting no change. They are those of ideal, clean faces, and can be many times the measured ones, above all on diamond, SiC and nitrides.", "warnings": ["Nothing tests how far the two crystals would react in time, or whether this interface could be grown. Other faces, endings or oxygen contents can give very different values."], "substrate": {"formula": "GeS", "space_group": "Pnma", "lattice_lengths_A": [10.519, 3.602, 4.409], "face": "(001)", "cells_in_the_ending": 1, "outer_planes_before_relaxing": "Ge, S₂ at 1.6 Å, Ge at 2.2 Å", "on_the_relaxed_bare_face": "each element's outermost atom lies at a depth of 0.0 Å for Ge and 1.2 Å for S", "hse06_gap_eV": 1.69, "r2scan_rvv10_gap_without_spin_orbit_coupling_eV": 1.3, "spin_orbit_coupling_included": true, "bare_ionisation_energy_eV": 5.12, "bare_electron_affinity_eV": 3.43}, "film": {"formula": "LaSn3", "space_group": "Pm-3m", "lattice_lengths_A": [4.781, 4.781, 4.781], "face": "(100)", "cells_in_the_ending": 1, "outer_planes_before_relaxing": "LaSn, Sn₂ at 2.4 Å", "on_the_relaxed_bare_face": "each element's outermost atom lies at a depth of 0.0 Å for Sn and 0.2 Å for La", "note": "The lattice lengths are the unstrained crystal's, and the bare levels the strained film's.", "bare_work_function_eV": 3.38}, "fit": "5 cells of LaSn₃(100) on 3 of GeS(001), with [02-1] along [100], in 113.7 Å² and 180 atoms; the film is strained by +1.1% and −1.6% in the plane and +0.5% along its normal", "values": {"electron_barrier_eV": 0.8, "hole_barrier_eV": 0.89, "work_of_separation_J_per_m2": 0.7, "shortest_distance_across_A": 2.77, "interface_dipole_eV": -0.85}, "standard_errors": {}, "definitions": {"electron_barrier_eV": "The substrate's conduction edge less the Fermi level.", "hole_barrier_eV": "The Fermi level less the substrate's valence edge.", "work_of_separation_J_per_m2": "The energy to part the interface into two relaxed slabs, with the film still strained.", "shortest_distance_across_A": "The shortest distance between an atom of the substrate and one of the film.", "interface_dipole_eV": "How far joining raises the film's levels against the substrate's, from where a common vacuum level puts them."}, "search": ["the learned potential PET-MAD, with D3's dispersion, relaxed 32 placings of 2 pairs of endings, and has a work of separation of 0.71 J/m² for this one", "GeS ends, before relaxing and in one cell of its face, in Ge, S₂ at 1.6 Å, Ge at 2.2 Å", "LaSn₃ ends, before relaxing and in one cell of its face, in LaSn, Sn₂ at 2.4 Å"], "other_endings": ["in the same DFT with LaSn₃ ending in Sn₂, LaSn at 2.4 Å, which ranks 0.30 J/m² behind: electron barrier 1.06 eV, hole barrier 0.63 eV, dipole +0.03 eV and work of separation 0.42 J/m², with a bare work function of 4.53 eV for LaSn₃ and Sn–Ge nearest across (its joined cell's furthest atom, of Ge, moved 0.94 Å)"], "bonding": "shortest distance across 2.77 Å (Sn–Ge, the film's atom first); contacts within 1.17 times their covalent radii and 0.7 Å of both atoms' shortest: Sn–Ge 1.8 per nm² at 2.77–3.00 Å, La–Ge 6.2 per nm² at 3.00–3.45 Å, La–S 2.6 per nm² at 3.00–3.17 Å", "structure": {"cell_A": [[0.0, 10.519, 0.0], [-10.806, 0.0, 0.0], [0.0, 0.0, 50.4]], "symbols": "Ge S S Ge Ge S S Ge Ge S S Ge Ge S S Ge Ge S S Ge Ge S S Ge Ge S S Ge Ge S S Ge Ge S S Ge Ge S S Ge Ge S S Ge Ge S S Ge Ge S S Ge Ge S S Ge Ge S S Ge Ge S S Ge Ge S S Ge Ge S S Ge Ge S S Ge Ge S S Ge Ge S S Ge Ge S S Ge Ge S S Ge Ge S S Ge Ge S S Ge Ge S S Ge Ge S S Ge Ge S S Ge Ge S S Ge Ge S S Ge Sn Sn La Sn Sn Sn La Sn Sn Sn La Sn Sn Sn La Sn Sn Sn La Sn Sn Sn La Sn Sn Sn La Sn Sn Sn La Sn Sn Sn La Sn Sn Sn La Sn Sn Sn La Sn Sn Sn La Sn Sn Sn La Sn Sn Sn La Sn Sn Sn La Sn", "substrate_atoms": 120, "positions_from_the_learned_potential_A": [[-4.5, 0.47, 7.09], [-6.3, 1.48, 8.36], [-4.5, 8.92, 8.38], [-6.31, 3.92, 8.85], [-6.3, 9.25, 9.97], [-4.5, 3.63, 10.43], [-6.3, 6.89, 10.55], [-4.5, 1.26, 11.16], [-4.5, 6.58, 12.15], [-6.3, 1.61, 12.75], [-4.5, 8.92, 12.85], [-6.3, 3.96, 13.4], [-6.3, 9.22, 14.45], [-4.5, 3.66, 15.0], [-6.3, 6.85, 15.06], [-4.5, 1.3, 15.61], [-4.5, 6.56, 16.65], [-6.3, 1.59, 17.2], [-4.5, 8.92, 17.26], [-6.3, 3.96, 17.81], [-6.3, 9.22, 18.86], [-4.5, 3.66, 19.41], [-6.3, 6.85, 19.47], [-4.5, 1.3, 20.02], [-4.5, 6.56, 21.06], [-6.3, 1.59, 21.61], [-4.5, 8.92, 21.67], [-6.3, 3.96, 22.22], [-6.3, 9.22, 23.27], [-4.49, 3.65, 23.85], [-6.29, 6.87, 23.91], [-4.48, 1.29, 24.5], [-4.52, 6.57, 25.54], [-6.3, 1.58, 26.1], [-4.56, 8.93, 26.34], [-6.29, 3.9, 26.61], [-6.46, 9.27, 27.78], [-4.43, 3.48, 28.38], [-6.48, 6.89, 28.41], [-4.27, 5.58, 29.42], [-0.89, 0.47, 7.09], [-2.69, 1.48, 8.36], [-0.9, 8.92, 8.38], [-2.7, 3.92, 8.85], [-2.7, 9.25, 9.97], [-0.9, 3.63, 10.43], [-2.7, 6.89, 10.55], [-0.89, 1.26, 11.16], [-0.9, 6.58, 12.15], [-2.69, 1.61, 12.75], [-0.9, 8.92, 12.85], [-2.7, 3.96, 13.4], [-2.7, 9.22, 14.45], [-0.9, 3.66, 15.0], [-2.7, 6.85, 15.06], [-0.9, 1.3, 15.61], [-0.9, 6.56, 16.65], [-2.7, 1.59, 17.2], [-0.9, 8.92, 17.26], [-2.7, 3.96, 17.81], [-2.7, 9.22, 18.86], [-0.9, 3.66, 19.41], [-2.7, 6.85, 19.47], [-0.9, 1.3, 20.02], [-0.9, 6.56, 21.06], [-2.7, 1.59, 21.61], [-0.9, 8.92, 21.67], [-2.7, 3.96, 22.22], [-2.7, 9.22, 23.27], [-0.91, 3.64, 23.82], [-2.74, 6.88, 23.95], [-0.92, 1.25, 24.47], [-0.9, 6.47, 25.5], [-2.68, 1.46, 26.13], [-0.97, 8.91, 26.29], [-2.5, 3.74, 26.87], [-2.71, 8.96, 27.94], [-0.78, 3.28, 28.52], [-2.65, 6.53, 28.07], [-0.78, 6.84, 29.64], [-8.1, 0.47, 7.09], [-9.9, 1.48, 8.36], [-8.1, 8.92, 8.38], [-9.91, 3.92, 8.85], [-9.9, 9.25, 9.97], [-8.11, 3.63, 10.43], [-9.9, 6.89, 10.55], [-8.1, 1.26, 11.16], [-8.1, 6.58, 12.15], [-9.9, 1.61, 12.75], [-8.1, 8.92, 12.85], [-9.91, 3.96, 13.4], [-9.91, 9.22, 14.45], [-8.1, 3.66, 15.0], [-9.91, 6.85, 15.06], [-8.1, 1.3, 15.61], [-8.1, 6.56, 16.65], [-9.91, 1.59, 17.2], [-8.1, 8.92, 17.26], [-9.91, 3.96, 17.81], [-9.91, 9.22, 18.86], [-8.1, 3.66, 19.41], [-9.91, 6.85, 19.47], [-8.1, 1.3, 20.02], [-8.1, 6.56, 21.06], [-9.91, 1.59, 21.61], [-8.1, 8.92, 21.67], [-9.91, 3.96, 22.22], [-9.91, 9.22, 23.27], [-8.1, 3.67, 23.86], [-9.9, 6.87, 23.92], [-8.09, 1.3, 24.43], [-8.1, 6.59, 25.48], [-9.89, 1.48, 26.05], [-8.12, 8.98, 26.07], [-10.05, 3.78, 26.74], [-9.88, 9.21, 27.74], [-8.11, 3.59, 28.16], [-9.94, 6.78, 27.96], [-8.3, 5.74, 29.29], [-3.99, 7.77, 43.31], [-5.08, 4.63, 43.31], [-6.16, 6.73, 40.68], [-2.91, 5.68, 41.18], [-4.0, 7.78, 38.42], [-5.08, 4.62, 38.42], [-6.16, 6.73, 36.02], [-2.92, 5.67, 36.02], [-4.06, 7.85, 33.7], [-5.06, 4.61, 33.65], [-6.21, 6.78, 31.4], [-2.78, 5.61, 31.78], [-10.47, 9.88, 43.31], [-0.76, 6.73, 43.31], [-1.84, 8.83, 40.68], [-9.39, 7.78, 41.18], [-10.48, 9.88, 38.42], [-0.75, 6.73, 38.42], [-1.83, 8.83, 36.02], [-9.4, 7.78, 36.02], [-10.52, 9.96, 33.62], [-0.63, 6.76, 33.64], [-2.03, 8.91, 31.36], [-9.45, 7.87, 31.52], [-1.82, 3.57, 43.31], [-2.92, 0.42, 43.31], [-4.0, 2.52, 40.68], [-0.75, 1.47, 41.18], [-1.83, 3.57, 38.42], [-2.92, 0.42, 38.42], [-4.0, 2.52, 36.02], [-0.75, 1.47, 36.02], [-1.73, 3.42, 33.65], [-2.97, 0.45, 33.68], [-3.96, 2.53, 31.25], [-0.77, 1.38, 31.34], [-8.31, 5.67, 43.31], [-9.4, 2.53, 43.31], [-10.48, 4.63, 40.68], [-7.23, 3.57, 41.18], [-8.32, 5.67, 38.42], [-9.4, 2.52, 38.42], [-10.48, 4.62, 36.02], [-7.24, 3.57, 36.02], [-8.34, 5.64, 33.62], [-9.36, 2.5, 33.64], [-10.47, 4.43, 31.17], [-7.13, 3.54, 31.5], [-6.15, 1.46, 43.31], [-7.24, 8.84, 43.31], [-8.32, 0.42, 40.68], [-5.07, 9.89, 41.18], [-6.16, 1.47, 38.42], [-7.24, 8.83, 38.42], [-8.32, 0.42, 36.02], [-5.08, 9.88, 36.02], [-6.14, 1.45, 33.62], [-7.24, 8.92, 33.66], [-8.36, 0.44, 31.24], [-5.19, 9.95, 31.33]], "relaxed_positions_A": [[-4.5, 0.47, 7.09], [-6.3, 1.48, 8.36], [-4.5, 8.92, 8.38], [-6.31, 3.92, 8.85], [-6.3, 9.25, 9.97], [-4.5, 3.63, 10.43], [-6.3, 6.89, 10.55], [-4.5, 1.26, 11.16], [-4.5, 6.58, 12.15], [-6.3, 1.61, 12.75], [-4.5, 8.92, 12.85], [-6.3, 3.96, 13.4], [-6.3, 9.22, 14.45], [-4.5, 3.66, 15.0], [-6.3, 6.85, 15.06], [-4.5, 1.3, 15.61], [-4.5, 6.56, 16.65], [-6.3, 1.59, 17.2], [-4.5, 8.92, 17.26], [-6.3, 3.96, 17.81], [-6.3, 9.22, 18.86], [-4.5, 3.66, 19.41], [-6.3, 6.85, 19.47], [-4.5, 1.3, 20.02], [-4.5, 6.56, 21.06], [-6.3, 1.59, 21.61], [-4.5, 8.92, 21.67], [-6.3, 3.96, 22.22], [-6.3, 9.22, 23.27], [-4.49, 3.64, 23.82], [-6.3, 6.86, 23.84], [-4.46, 1.27, 24.47], [-4.55, 6.56, 25.51], [-6.28, 1.55, 26.06], [-4.55, 8.89, 26.27], [-6.26, 3.88, 26.59], [-6.45, 9.22, 27.69], [-4.41, 3.43, 28.32], [-6.47, 6.83, 28.34], [-4.26, 5.5, 29.42], [-0.89, 0.47, 7.09], [-2.69, 1.48, 8.36], [-0.9, 8.92, 8.38], [-2.7, 3.92, 8.85], [-2.7, 9.25, 9.97], [-0.9, 3.63, 10.43], [-2.7, 6.89, 10.55], [-0.89, 1.26, 11.16], [-0.9, 6.58, 12.15], [-2.69, 1.61, 12.75], [-0.9, 8.92, 12.85], [-2.7, 3.96, 13.4], [-2.7, 9.22, 14.45], [-0.9, 3.66, 15.0], [-2.7, 6.85, 15.06], [-0.9, 1.3, 15.61], [-0.9, 6.56, 16.65], [-2.7, 1.59, 17.2], [-0.9, 8.92, 17.26], [-2.7, 3.96, 17.81], [-2.7, 9.22, 18.86], [-0.9, 3.66, 19.41], [-2.7, 6.85, 19.47], [-0.9, 1.3, 20.02], [-0.9, 6.56, 21.06], [-2.7, 1.59, 21.61], [-0.9, 8.92, 21.67], [-2.7, 3.96, 22.22], [-2.7, 9.22, 23.27], [-0.9, 3.62, 23.8], [-2.75, 6.88, 23.91], [-0.9, 1.23, 24.45], [-0.94, 6.47, 25.47], [-2.67, 1.45, 26.09], [-1.01, 8.87, 26.26], [-2.48, 3.74, 26.82], [-2.7, 8.8, 27.99], [-0.76, 3.3, 28.47], [-2.66, 6.39, 27.98], [-0.78, 6.97, 29.57], [-8.1, 0.47, 7.09], [-9.9, 1.48, 8.36], [-8.1, 8.92, 8.38], [-9.91, 3.92, 8.85], [-9.9, 9.25, 9.97], [-8.11, 3.63, 10.43], [-9.9, 6.89, 10.55], [-8.1, 1.26, 11.16], [-8.1, 6.58, 12.15], [-9.9, 1.61, 12.75], [-8.1, 8.92, 12.85], [-9.91, 3.96, 13.4], [-9.91, 9.22, 14.45], [-8.1, 3.66, 15.0], [-9.91, 6.85, 15.06], [-8.1, 1.3, 15.61], [-8.1, 6.56, 16.65], [-9.91, 1.59, 17.2], [-8.1, 8.92, 17.26], [-9.91, 3.96, 17.81], [-9.91, 9.22, 18.86], [-8.1, 3.66, 19.41], [-9.91, 6.85, 19.47], [-8.1, 1.3, 20.02], [-8.1, 6.56, 21.06], [-9.91, 1.59, 21.61], [-8.1, 8.92, 21.67], [-9.91, 3.96, 22.22], [-9.91, 9.22, 23.27], [-8.1, 3.66, 23.84], [-9.94, 6.86, 23.88], [-8.08, 1.28, 24.42], [-8.11, 6.58, 25.43], [-9.88, 1.47, 26.03], [-8.13, 8.96, 25.97], [-10.01, 3.77, 26.69], [-9.91, 9.09, 27.71], [-8.08, 3.56, 28.13], [-9.98, 6.69, 27.86], [-8.29, 5.72, 29.2], [-3.99, 7.9, 43.39], [-5.09, 4.75, 43.39], [-6.17, 6.85, 40.76], [-2.92, 5.8, 41.26], [-4.0, 7.9, 38.5], [-5.08, 4.75, 38.5], [-6.17, 6.85, 36.1], [-2.92, 5.8, 36.1], [-4.08, 8.03, 33.69], [-5.0, 4.77, 33.66], [-6.18, 6.95, 31.33], [-2.75, 5.76, 31.73], [-10.48, 10.0, 43.39], [-0.76, 6.86, 43.39], [-1.84, 8.96, 40.76], [-9.4, 7.91, 41.26], [-10.49, 10.01, 38.5], [-0.76, 6.85, 38.5], [-1.84, 8.95, 36.1], [-9.41, 7.9, 36.1], [-10.57, 10.09, 33.59], [-0.65, 6.92, 33.65], [-2.06, 9.09, 31.27], [-9.47, 7.89, 31.48], [-1.83, 3.69, 43.39], [-2.92, 0.55, 43.39], [-4.0, 2.65, 40.76], [-0.75, 1.6, 41.26], [-1.84, 3.7, 38.5], [-2.92, 0.54, 38.5], [-4.0, 2.64, 36.1], [-0.76, 1.59, 36.1], [-1.72, 3.47, 33.64], [-2.99, 0.56, 33.66], [-3.96, 2.59, 31.25], [-0.76, 1.52, 30.87], [-8.32, 5.79, 43.39], [-9.41, 2.65, 43.39], [-10.49, 4.75, 40.76], [-7.24, 3.7, 41.26], [-8.33, 5.8, 38.5], [-9.41, 2.64, 38.5], [-10.49, 4.75, 36.1], [-7.25, 3.7, 36.1], [-8.31, 5.78, 33.6], [-9.37, 2.63, 33.68], [-10.49, 4.55, 31.18], [-7.16, 3.68, 31.47], [-6.16, 1.59, 43.39], [-7.25, 8.96, 43.39], [-8.33, 0.54, 40.76], [-5.08, 10.01, 41.26], [-6.17, 1.59, 38.5], [-7.25, 8.95, 38.5], [-8.33, 0.54, 36.1], [-5.08, 10.01, 36.1], [-6.12, 1.55, 33.63], [-7.18, 9.06, 33.66], [-8.35, 0.55, 31.28], [-5.22, 10.07, 30.86]], "largest_force_eV_per_A": 0.069}, "run_times": ["structure search with the learned potential PET-MAD and D3 (180 atoms): 259 s on 16 vCPUs (Intel Xeon).", "r²SCAN+rVV10 potentials and edges of a bulk crystal in our DFT code (8 atoms): 6 s on 16 vCPUs (Intel Xeon).", "HSE06 band edges of a bulk crystal in our DFT code (8 atoms): 6 s on 16 vCPUs (AMD EPYC).", "r²SCAN+rVV10 relaxation of a slab in our DFT code, 5 runs (60 to 180 atoms): 114 to 977 s each on 16 vCPUs (AMD EPYC, Intel Xeon).", "r²SCAN+rVV10 single point of a slab in our DFT code, 2 runs (180 atoms): 285 to 306 s each on 60 vCPUs (AMD EPYC, Intel Xeon).", "r²SCAN+rVV10 single point of a slab in our DFT code, 3 runs (60 to 120 atoms): 125 to 248 s each on 16 vCPUs (AMD EPYC, Intel Xeon)."]}